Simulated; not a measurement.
{"material": "amorphous Sb₂₁Ge₁₃Te₅₈.₁S₇.₉", "family": "chalcogenide glasses", "design": {"Ge": 13, "As": 0, "Sb": 21, "Si": 0, "Ga": 0, "chalcogens": {"Te": 88, "S": 12}}, "nominal_atomic_percent": {"Sb": 21, "Ge": 13, "Te": 58.08, "S": 7.92}, "method": "One small cell of this glass, which a learned potential quenched from the melt. r²SCAN-D3 in the DFT code relaxed the atoms without spin, in a cell whose volume the potential had set, and HSE06 was run on the result. A gap lies between a cell's highest filled and lowest empty levels at Γ. The gap without tail states leaves about four orbitals per hundred atoms out of each band. The formation energy is from the elements' crystals, with no correction. The quench is many orders of magnitude faster than any real melt's, and the glass has no hydrogen or pores, so a deposited film may be denser or lighter. This composition may crystallise or unmix when it is really melted. In tests r²SCAN-D3 lowered the potential's resting cells by 20 to 75 meV/atom, so the potential's structures are approximate.", "check_against_measurements": "None of these values has been checked against measurements.", "atoms_in_the_cell": {"Ge": 10, "S": 6, "Sb": 16, "Te": 44}, "shows_crystalline_order": false, "formation_energy_ev_per_atom": -0.028, "r2scan_gap_ev": 0.737, "r2scan_gap_without_tail_states_ev": 1.034, "hse06_gap_ev": 1.014, "hse06_gap_without_tail_states_ev": 1.361, "relaxation": {"converged": true, "steps": 19, "energy_change_ev": -2.027, "largest_force_left_ev_per_angstrom": 0.047}, "structure_from_the_learned_potential": {"cubic_cell_side_angstrom": 13.669, "positions_angstrom": {"Ge": [[6.008, 8.696, 12.063], [12.475, 3.269, 7.518], [2.535, 7.499, 13.179], [6.79, 2.658, 2.651], [0.946, 11.23, 6.948], [11.43, 4.297, 13.196], [4.331, 12.711, 6.95], [0.199, 7.205, 7.01], [8.398, 8.791, 0.93], [9.032, 2.538, 6.404]], "S": [[6.351, 7.782, 0.388], [2.441, 3.662, 9.787], [7.812, 4.499, 1.929], [9.649, 8.446, 6.834], [8.177, 0.971, 3.128], [5.271, 2.215, 1.07]], "Sb": [[10.086, 12.0, 11.181], [1.614, 3.753, 12.061], [7.317, 4.071, 13.183], [7.434, 0.528, 5.52], [11.608, 9.676, 0.707], [1.192, 11.619, 2.826], [4.31, 5.389, 9.863], [6.108, 0.076, 0.03], [11.561, 13.335, 4.376], [9.022, 9.771, 4.832], [10.365, 6.306, 5.801], [3.837, 8.747, 7.76], [8.639, 4.736, 9.393], [13.069, 13.578, 13.339], [13.58, 10.258, 10.411], [0.57, 4.661, 3.905]], "Te": [[12.582, 3.047, 11.209], [9.906, 2.125, 8.838], [12.145, 10.545, 3.806], [10.963, 9.302, 11.383], [2.126, 8.202, 1.994], [7.155, 11.069, 11.909], [6.775, 7.459, 9.895], [7.686, 11.222, 2.082], [12.772, 6.08, 0.88], [10.428, 12.274, 0.401], [5.196, 10.634, 3.206], [4.485, 0.459, 11.358], [3.84, 12.314, 1.323], [12.746, 13.02, 10.291], [12.498, 9.925, 7.772], [8.902, 1.66, 12.876], [11.763, 5.848, 8.328], [2.233, 9.392, 5.51], [2.672, 11.682, 8.883], [9.625, 12.573, 6.454], [1.279, 4.541, 6.644], [7.783, 4.892, 6.569], [13.665, 13.622, 6.241], [9.459, 5.859, 12.377], [6.333, 10.054, 6.005], [6.265, 3.257, 9.963], [7.082, 10.728, 8.936], [12.872, 7.145, 4.275], [1.748, 7.548, 9.371], [10.778, 2.409, 1.166], [11.24, 3.044, 5.022], [0.223, 6.858, 12.06], [3.091, 1.451, 7.06], [8.571, 7.421, 3.265], [3.547, 9.522, 11.913], [2.326, 1.045, 13.029], [3.054, 5.907, 3.2], [0.518, 10.907, 0.075], [6.403, 13.43, 8.62], [0.265, 0.61, 2.43], [4.402, 6.031, 6.97], [5.418, 3.304, 4.776], [3.211, 1.659, 4.302], [4.073, 5.39, 13.043]]}}, "structure_relaxed_by_dft": {"cubic_cell_side_angstrom": 13.669, "positions_angstrom": {"Ge": [[6.139, 8.566, 12.128], [12.244, 2.913, 7.831], [2.519, 7.452, 13.071], [6.773, 2.584, 2.683], [1.061, 11.344, 6.978], [11.473, 4.317, 13.064], [4.52, 12.579, 7.387], [0.377, 6.227, 7.256], [8.517, 8.591, 1.174], [8.913, 2.473, 6.457]], "S": [[6.51, 7.581, 0.411], [2.401, 3.707, 9.753], [8.003, 4.287, 1.971], [9.779, 8.184, 6.89], [8.08, 0.856, 3.216], [5.263, 2.2, 1.066]], "Sb": [[9.961, 12.18, 11.16], [1.473, 3.978, 11.995], [7.215, 4.141, 13.267], [7.371, 0.429, 5.603], [11.562, 9.869, 0.581], [0.932, 11.864, 2.738], [4.138, 5.589, 9.788], [5.855, 13.626, 0.073], [11.434, 13.334, 4.483], [8.97, 9.539, 4.949], [10.419, 6.148, 5.665], [4.137, 8.887, 7.483], [8.431, 4.937, 9.413], [13.026, 0.265, 13.161], [13.381, 10.365, 10.198], [0.989, 4.829, 3.813]], "Te": [[12.506, 3.002, 11.051], [9.716, 2.181, 8.922], [12.143, 10.524, 3.622], [10.83, 9.493, 11.258], [2.111, 8.218, 1.89], [7.224, 10.941, 12.266], [6.977, 7.591, 9.844], [7.723, 11.014, 2.153], [12.919, 6.012, 0.739], [10.401, 12.458, 0.372], [5.276, 11.036, 3.424], [4.169, 0.416, 11.478], [3.83, 11.924, 1.102], [12.573, 13.108, 10.141], [12.579, 9.962, 7.456], [8.819, 1.812, 12.661], [11.694, 5.591, 8.291], [2.605, 10.006, 5.323], [2.441, 11.868, 9.128], [9.607, 12.591, 6.54], [1.339, 3.939, 6.458], [7.86, 4.896, 6.383], [0.207, 13.645, 6.017], [9.413, 5.763, 12.324], [6.555, 10.266, 6.29], [6.186, 3.424, 10.044], [7.171, 10.817, 9.341], [13.533, 7.226, 4.877], [1.698, 7.569, 9.095], [10.709, 2.327, 0.944], [11.18, 2.776, 5.17], [0.158, 7.004, 11.822], [3.45, 1.318, 7.105], [8.2, 7.245, 3.508], [3.659, 9.282, 11.624], [2.168, 1.346, 13.205], [3.473, 6.14, 3.123], [0.481, 11.102, 13.578], [6.422, 13.547, 9.092], [13.662, 0.791, 2.347], [4.234, 6.185, 6.786], [5.284, 3.423, 4.618], [3.28, 1.508, 4.356], [3.931, 5.309, 13.075]]}}, "run_times": ["a learned potential's quench at 0.5 K/ps in LAMMPS, 4 melts to a run, 4 runs (399 to 401 atoms): 7,040 to 7,238 s each on 4 vCPUs (AMD EPYC).", "a learned potential's quench of 6 small cells in LAMMPS (77 atoms): 198 s on 4 vCPUs (AMD EPYC).", "r²SCAN-D3 relaxation, 6 runs (76 to 77 atoms): 163 to 433 s each on 16 vCPUs (AMD EPYC, Intel Xeon).", "r²SCAN-D3 single point, 6 runs (76 to 77 atoms): 17 to 25 s each on 16 vCPUs (Intel Xeon).", "HSE06 single point, 6 runs (76 to 77 atoms): 29 to 76 s each on 16 vCPUs (AMD EPYC, Intel Xeon)."]}